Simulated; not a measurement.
{"title": "Ordered monolayers of R–PO(OH)₂ (R = undec-10-enyl) on bare NiAl(110)", "method": "Plane-wave PAW DFT in VASP 6.6.1, at 0 K with no vibrations. rev-vdW-DF2 relaxed the structures, and r²SCAN+rVV10, optB88-vdW and BEEF-vdW are single points on those. The three vdW-DFs use VASP's recommended PAW datasets at 500 eV, and r²SCAN+rVV10 harder ones at 600 eV. The single points have real-space projectors, a dipole correction and on a metal a finer mesh of k-points than the relaxations. Smearing is Gaussian, of 0.15 eV on a metal and otherwise 0.03, and energies are extrapolated to none. At each density, rigid molecules with extended chains were packed from random starts, the learned potential PET-MAD-S with D3 relaxed and varied the best of those, and DFT relaxed the lowest few. The free molecule is the lowest of up to four conformers, with its chain extended. A second search on the potential began from the lowest arrangements of the heads and their protons that it had found with ethyl tails.", "known_errors": "This kind of calculation missed our marks against measured monolayers, each of which was compared at its measured density, or else at the one with the lowest energy per molecule. For 33 layers the change of work function was off by 0.5 to 0.6 eV (69 to 87%, by the functional), mostly too negative, which is about as poor as guessing one value. Only 8 of those were measured from a clean face, and there rev-vdW-DF2 was off by 0.4 eV (56%). The tilts of 22 were off by 23° (109%), mostly too large. The thicknesses of 13 were off by 18%, and the densities of 18 by 19%, both mostly too small. The energies are unchecked. A second, harder search of 55 random layers found a packing over 0.1 eV lower for 3 of them, by up to 0.3 eV (16%). It moved their changes of work function, which depend strongly on the packing, by about 0.14 eV (12%) on average, and by up to 1.6 eV. Finer k-points moved 16 layers' energies by at most 0.02 eV (0.3% on average). The layer is a perfect crystal with at most three molecules in its cell, on a flat face. So small a cell can space the heads unevenly, which overstates a layer's crowding. A real layer has disordered chains, domains and pinholes, and may rebuild the face, as thiolates do on Cu, Ag and Au by binding adatoms. The search started from the stated form of the head, with acidic protons free to move, so another form may be lower. No barrier to forming the layer, or to its falling apart, was calculated. The energies leave out the entropy that a gas loses on binding, and any solvent, so they don't by themselves say which density forms. ", "face": {"name": "bare NiAl(110)", "made": "The slab was cut from the bulk crystal, with 4 atomic layers. The lowest 2 are held at the bulk's places. It keeps the lattice constants of r²SCAN+rVV10, and was relaxed again in each layer's own cell."}, "molecule": {"formula": "C₁₁H₂₃O₃P", "smiles": "OP(=O)(O)CCCCCCCCCC=C", "R": "undec-10-enyl"}, "equation": "R–PO(OH)₂ → RPO₃H* + ½ H₂", "notation": "* marks what is on the face, and a negative energy is downhill from the clean face and the gas. A tilt is from the face's normal, and the thickness runs from the clean face's highest atom to each molecule's highest, both other than H, and is averaged over the cell's molecules. The change of work function is that of the vacuum level over the face, against that under the slab.", "layers": [{"molecules_per_nm²": 4.33, "area_per_molecule_Å²": 23.1, "molecules_in_the_cell": 1, "k_points": "9×9", "energy_of_the_equation_per_molecule_eV": {"rev-vdW-DF2": -3.15, "r²SCAN+rVV10": -3.19, "optB88-vdW": -3.69, "BEEF-vdW": -2.82}, "energy_per_area_in_rev-vdW-DF2_eV_per_nm²": -13.6, "change_of_work_function_eV": {"rev-vdW-DF2": -1.61, "r²SCAN+rVV10": -1.72, "optB88-vdW": -1.6, "BEEF-vdW": -1.57}, "work_function_of_the_clean_slab_eV": {"rev-vdW-DF2": 4.95, "r²SCAN+rVV10": 4.9, "optB88-vdW": 4.92, "BEEF-vdW": 4.93}, "tilt_of_each_tail_degrees": [37], "thickness_Å": 14.3, "gauche_bonds_within_the_cell's_tails": 0, "each_molecule's_bonds_to_the_face_Å": ["O–Al 1.88, O–Al 1.91"], "packings_relaxed_with_the_potential": 237, "DFT's_other_packings_above_it_eV_per_molecule": [0.01, 0.07]}, {"molecules_per_nm²": 3.46, "area_per_molecule_Å²": 28.9, "molecules_in_the_cell": 2, "k_points": "4×8", "energy_of_the_equation_per_molecule_eV": {"rev-vdW-DF2": -3.04, "r²SCAN+rVV10": -3.06, "optB88-vdW": -3.55, "BEEF-vdW": -2.71}, "energy_per_area_in_rev-vdW-DF2_eV_per_nm²": -10.5, "change_of_work_function_eV": {"rev-vdW-DF2": -1.43, "r²SCAN+rVV10": -1.53, "optB88-vdW": -1.44, "BEEF-vdW": -1.36}, "work_function_of_the_clean_slab_eV": {"rev-vdW-DF2": 4.92, "r²SCAN+rVV10": 4.87, "optB88-vdW": 4.9, "BEEF-vdW": 4.91}, "tilt_of_each_tail_degrees": [51, 49], "thickness_Å": 12.6, "gauche_bonds_within_the_cell's_tails": 0, "each_molecule's_bonds_to_the_face_Å": ["O–Al 1.85, O–Al 1.94", "O–Al 1.88, O–Al 1.91"], "packings_relaxed_with_the_potential": 239, "DFT's_other_packings_above_it_eV_per_molecule": [0.16, 0.18]}], "between_the_densities": {"molecules_per_nm²_with_the_lowest_energy_per_molecule": {"rev-vdW-DF2": 4.33, "r²SCAN+rVV10": 4.33, "optB88-vdW": 4.33, "BEEF-vdW": 4.33}, "one_density_is_within_0.05_eV_of_the_lowest_in_every_method": true, "energy_of_each_added_molecule_eV": {"from 3.46 to 4.33 per nm²": {"rev-vdW-DF2": -3.6, "r²SCAN+rVV10": -3.7, "optB88-vdW": -4.3, "BEEF-vdW": -3.2}}, "note": "An added molecule's energy is a small difference between two layers, which magnifies their errors several times."}, "structure_of_one_layer": {"molecules_per_nm²": 4.33, "cell_Å": [[-2.857, 4.041, 0.0], [-2.857, -4.041, 0.0], [0.0, 0.0, 42.0]], "atoms_Å": ["Ni -2.86 2.02 1.00 held", "Al -4.29 0.00 1.00 held", "Ni 0.00 0.00 3.02 held", "Al -1.43 -2.02 3.02 held", "Ni -2.86 -2.02 5.05", "Al -1.43 0.00 5.02", "Ni -2.86 -0.01 6.89", "Al -1.40 2.02 7.39", "Ni -2.86 -2.02 1.00 held", "Al -1.43 0.00 1.00 held", "Ni -2.86 0.00 3.02 held", "Al -1.43 2.02 3.02 held", "Ni -2.86 2.02 5.11", "Al -4.29 -0.00 5.01", "Ni 0.02 0.01 6.89", "Al -1.44 -2.01 7.40", "O -1.56 1.98 9.26", "P -2.83 1.73 10.08", "O -4.13 2.07 9.30", "O -2.85 0.22 10.61", "C -2.81 2.69 11.59", "C -1.66 2.32 12.54", "C -1.53 3.35 13.67", "C -0.35 3.08 14.60", "C -0.22 4.11 15.72", "C 0.97 3.86 16.65", "C 1.07 4.87 17.79", "C 2.27 4.63 18.71", "C 2.28 5.55 19.94", "C 3.39 5.25 20.89", "C 4.16 6.15 21.50", "H -2.60 -0.47 9.94", "H -3.79 2.58 12.08", "H -2.72 3.74 11.26", "H -1.84 1.32 12.97", "H -0.72 2.27 11.98", "H -1.41 4.36 13.22", "H -2.46 3.38 14.26", "H -0.44 2.06 15.04", "H 0.59 3.07 14.01", "H -0.15 5.12 15.28", "H -1.15 4.11 16.32", "H 1.91 3.89 16.05", "H 0.91 2.84 17.07", "H 1.11 5.90 17.38", "H 0.14 4.83 18.40", "H 3.21 4.76 18.14", "H 2.26 3.58 19.05", "H 1.31 5.43 20.46", "H 2.32 6.61 19.63", "H 3.56 4.18 21.11", "H 4.02 7.22 21.32", "H 4.94 5.87 22.21"]}, "run_times": ["rev-vdW-DF2 relaxation of a molecule in VASP, with the learned potential PET-MAD-S choosing the steps, 3 runs (38 atoms): 414 to 546 s each on 32 vCPUs (AMD EPYC, Intel Xeon).", "single points of a molecule in VASP, in rev-vdW-DF2, optB88-vdW, BEEF-vdW (38 atoms): 464 s on 32 vCPUs (AMD EPYC).", "single points of a molecule in VASP, in r²SCAN+rVV10 (38 atoms): 563 s on 32 vCPUs (AMD EPYC).", "rev-vdW-DF2 relaxation of a molecule in VASP, with the learned potential PET-MAD-S choosing the steps (2 atoms): 160 s on 8 vCPUs (AMD EPYC).", "single points of a molecule in VASP, in rev-vdW-DF2, optB88-vdW, BEEF-vdW (2 atoms): 206 s on 8 vCPUs (AMD EPYC).", "single points of a molecule in VASP, in r²SCAN+rVV10 (2 atoms): 183 s on 8 vCPUs (AMD EPYC).", "search over packings with the learned potential PET-MAD-S and D3, 6 runs (28 to 53 atoms): 112 to 500 s each on 16 vCPUs (AMD EPYC, Intel Xeon).", "rev-vdW-DF2 relaxation in VASP, with the learned potential PET-MAD-S choosing the steps, 7 runs (53 to 114 atoms): 976 to 9,855 s each on 32 vCPUs (AMD EPYC).", "rev-vdW-DF2 relaxation in VASP, with the learned potential PET-MAD-S choosing the steps, 5 runs (16 to 40 atoms): 409 to 1,402 s each on 16 vCPUs (AMD EPYC, Intel Xeon).", "single points in VASP, in rev-vdW-DF2, optB88-vdW, BEEF-vdW, 3 runs (53 to 114 atoms): 1,062 to 4,529 s each on 32 vCPUs (AMD EPYC).", "single points in VASP, in r²SCAN+rVV10, 4 runs (16 to 114 atoms): 2,711 to 13,375 s each on 32 vCPUs (AMD EPYC).", "single points in VASP, in rev-vdW-DF2, with spin, 2 runs (53 to 114 atoms): 611 to 1,476 s each on 32 vCPUs (AMD EPYC, Intel Xeon).", "single points in VASP, in rev-vdW-DF2, optB88-vdW, BEEF-vdW, 3 runs (16 to 40 atoms): 1,875 to 3,992 s each on 16 vCPUs (AMD EPYC).", "search over packings with the learned potential PET-MAD-S and D3, 6 runs (64 to 114 atoms): 327 to 1,117 s each on 32 vCPUs (AMD EPYC, Intel Xeon)."]}